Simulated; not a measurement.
{"material": "amorphous Ge₂₀Sb₉Te₄₁.₉S₂₉.₁", "family": "chalcogenide glasses", "design": {"Ge": 20, "As": 0, "Sb": 9, "Si": 0, "Ga": 0, "chalcogens": {"Te": 59, "S": 41}}, "nominal_atomic_percent": {"Ge": 20, "Sb": 9, "Te": 41.89, "S": 29.11}, "method": "One small cell of this glass, which a learned potential quenched from the melt. r²SCAN-D3 in the DFT code relaxed the atoms without spin, in a cell whose volume the potential had set, and HSE06 was run on the result. A gap lies between a cell's highest filled and lowest empty levels at Γ. The gap without tail states leaves about four orbitals per hundred atoms out of each band. The formation energy is from the elements' crystals, with no correction. The quench is many orders of magnitude faster than any real melt's, and the glass has no hydrogen or pores, so a deposited film may be denser or lighter. This composition may crystallise or unmix when it is really melted. In tests r²SCAN-D3 lowered the potential's resting cells by 20 to 75 meV/atom, so the potential's structures are approximate.", "check_against_measurements": "None of these values has been checked against measurements.", "atoms_in_the_cell": {"Ge": 16, "S": 23, "Sb": 6, "Te": 33}, "shows_crystalline_order": false, "formation_energy_ev_per_atom": -0.108, "r2scan_gap_ev": 0.939, "r2scan_gap_without_tail_states_ev": 1.386, "hse06_gap_ev": 1.298, "hse06_gap_without_tail_states_ev": 1.8, "relaxation": {"converged": true, "steps": 30, "energy_change_ev": -2.765, "largest_force_left_ev_per_angstrom": 0.055}, "structure_from_the_learned_potential": {"cubic_cell_side_angstrom": 13.612, "positions_angstrom": {"Ge": [[6.301, 3.065, 11.636], [4.363, 2.174, 4.406], [8.713, 3.732, 9.357], [4.937, 5.581, 9.374], [6.536, 10.004, 12.576], [7.056, 6.477, 12.11], [11.248, 12.671, 3.397], [10.901, 1.39, 0.828], [11.71, 6.314, 6.565], [5.549, 4.366, 6.113], [7.399, 7.168, 6.785], [3.193, 11.346, 4.211], [11.856, 2.537, 7.215], [1.409, 5.857, 9.652], [0.53, 8.795, 11.254], [5.62, 12.75, 10.805]], "S": [[11.879, 7.746, 4.713], [4.705, 10.843, 11.588], [6.803, 6.736, 9.88], [10.36, 10.927, 2.321], [7.709, 4.871, 6.333], [7.065, 11.258, 0.741], [3.141, 12.674, 5.999], [10.704, 3.524, 1.446], [4.402, 13.336, 9.042], [5.07, 10.12, 4.302], [4.967, 2.244, 6.571], [3.346, 6.688, 10.532], [4.304, 5.873, 7.229], [12.511, 0.295, 1.988], [5.278, 3.374, 9.638], [6.006, 7.986, 13.371], [8.871, 0.52, 1.107], [5.92, 4.781, 13.016], [8.514, 2.858, 11.549], [13.376, 6.7, 10.954], [4.874, 4.342, 3.968], [8.188, 9.838, 11.101], [6.818, 12.439, 6.578]], "Sb": [[4.737, 11.459, 7.458], [9.375, 11.886, 0.19], [10.3, 9.407, 5.463], [1.181, 3.981, 5.553], [12.183, 4.477, 13.343], [6.981, 11.764, 4.235]], "Te": [[1.471, 3.309, 10.187], [0.787, 1.853, 7.528], [1.733, 5.442, 2.521], [0.784, 6.714, 7.232], [3.108, 7.606, 3.594], [0.692, 12.23, 9.279], [1.233, 9.619, 4.334], [11.996, 3.886, 4.93], [9.029, 6.197, 2.61], [1.677, 9.66, 9.036], [12.739, 11.789, 5.356], [9.459, 0.677, 4.425], [2.556, 4.101, 12.707], [1.865, 1.65, 3.955], [0.437, 0.509, 12.16], [8.275, 1.247, 8.376], [9.835, 8.022, 7.92], [5.219, 0.94, 12.657], [5.653, 0.466, 2.905], [11.385, 4.168, 9.223], [7.877, 8.182, 4.138], [11.634, 11.518, 9.541], [0.872, 11.018, 0.85], [9.929, 8.064, 0.705], [8.153, 12.226, 10.253], [13.029, 6.577, 1.47], [10.548, 0.087, 6.984], [2.141, 8.89, 13.311], [11.419, 1.259, 11.839], [11.909, 10.034, 11.869], [9.704, 6.361, 12.155], [3.12, 12.54, 1.878], [0.895, 2.501, 0.599]]}}, "structure_relaxed_by_dft": {"cubic_cell_side_angstrom": 13.612, "positions_angstrom": {"Ge": [[6.022, 3.182, 11.525], [4.395, 2.16, 4.276], [8.45, 3.858, 9.115], [4.776, 5.66, 9.243], [6.694, 10.117, 12.557], [6.649, 6.467, 12.199], [11.439, 12.6, 3.465], [11.459, 1.283, 0.803], [11.356, 6.103, 6.632], [5.631, 4.375, 5.939], [7.368, 7.132, 7.052], [3.073, 11.377, 4.154], [12.101, 2.485, 7.293], [1.147, 5.702, 9.632], [0.69, 8.904, 11.02], [5.758, 12.787, 10.61]], "S": [[11.778, 7.956, 5.021], [4.889, 10.921, 11.505], [6.499, 6.911, 9.97], [10.329, 10.901, 2.499], [7.771, 4.946, 6.178], [7.101, 11.5, 0.7], [3.276, 12.834, 5.855], [11.732, 3.361, 1.556], [4.461, 13.285, 8.878], [4.988, 10.231, 4.248], [5.052, 2.271, 6.426], [3.101, 6.715, 10.23], [4.342, 5.898, 7.046], [12.789, 13.513, 1.931], [5.144, 3.476, 9.466], [6.041, 8.179, 13.515], [9.306, 0.686, 1.232], [5.244, 4.828, 12.846], [8.245, 3.176, 11.448], [13.271, 6.851, 10.88], [4.97, 4.319, 3.807], [8.427, 10.001, 11.271], [7.002, 12.171, 6.432]], "Sb": [[4.772, 11.416, 7.239], [9.499, 11.934, 0.359], [10.273, 9.456, 6.052], [1.359, 4.145, 5.478], [12.413, 4.818, 13.256], [6.899, 11.871, 4.032]], "Te": [[1.31, 3.195, 10.295], [1.019, 1.941, 7.714], [1.383, 5.72, 2.899], [0.472, 6.467, 7.247], [3.093, 7.729, 3.57], [0.527, 12.135, 8.863], [1.267, 9.591, 4.778], [12.265, 3.505, 4.894], [8.858, 6.417, 3.078], [1.319, 9.539, 8.416], [12.906, 12.158, 5.506], [9.605, 0.687, 4.281], [1.67, 4.508, 13.121], [1.891, 1.721, 3.924], [0.974, 0.314, 12.023], [8.169, 1.286, 8.216], [9.745, 7.752, 8.31], [5.068, 0.953, 12.408], [5.641, 0.498, 2.715], [11.194, 4.032, 9.155], [7.851, 8.451, 4.56], [11.588, 11.222, 9.429], [0.858, 10.185, 1.169], [9.729, 7.85, 0.843], [8.326, 12.483, 10.121], [12.582, 6.822, 1.669], [10.541, 0.234, 6.968], [2.287, 8.612, 13.116], [11.94, 1.106, 11.877], [12.371, 10.412, 11.969], [9.111, 5.707, 12.748], [2.776, 12.187, 1.675], [1.73, 1.943, 0.59]]}}, "run_times": ["a learned potential's quench at 0.5 K/ps in LAMMPS, 4 melts to a run, 4 runs (399 to 401 atoms): 7,702 to 8,303 s each on 4 vCPUs (AMD EPYC).", "a learned potential's quench of 6 small cells in LAMMPS (82 atoms): 253 s on 4 vCPUs (AMD EPYC).", "r²SCAN-D3 relaxation, 6 runs (78 to 82 atoms): 109 to 722 s each on 16 vCPUs (AMD EPYC, Intel Xeon).", "r²SCAN-D3 single point, 6 runs (78 to 82 atoms): 8 to 36 s each on 16 vCPUs (AMD EPYC, Intel Xeon).", "HSE06 single point, 6 runs (78 to 82 atoms): 48 to 117 s each on 16 vCPUs (Intel Xeon)."]}